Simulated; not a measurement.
{"formula": "Cu2CrTe4", "space_group": "I-42m", "property": "altermagnetism and spin splitting", "method": {"name": "r²SCAN+rVV10", "program": "dft", "known_error": "Its classing of a given order agreed with a second analysis for all 137 antiferromagnets in our tests, so it is as sure as the calculated order and structure."}, "notes": ["In the calculated order, spins are opposed in half of the Cr–Cr pairs at 5.64 Å and in half at 7.04 Å. The real crystal's pattern can be another.", "The values leave out spin–orbit coupling.", "The remaining notes are on the crystal's structure and ground state.", "r²SCAN+rVV10 can give a metal moments that are too large, or that the real one lacks, and can choose the wrong order."], "caution": "The crystal's structure or ground state is in some doubt; see the notes after the results.", "values": {"is_altermagnet": false, "largest_spin_moment_within_a_sphere_μB": 2.32}, "structure": {"cell": {"a": 5.635, "c": 11.615}, "sites": [["Cu", "4c", 0, 0.5, 0], ["Cr", "2a", 0, 0, 0], ["Te", "8i", 0.2507, 0.2507, 0.1353]], "relaxed_in": "r²SCAN+rVV10", "starting_structure": "a guess, made by putting other elements into a structure that a learned potential had relaxed, and scaling its cell"}, "ground_state": {"method": "r²SCAN+rVV10", "program": "dft", "energy_above_hull_meV_per_atom": 193, "magnetic_order": "antiferromagnetic"}, "notes_on_the_results": {"notes": ["It isn't an altermagnet, since a translation takes one spin's atoms to the other's, which makes the two spins' bands the same at every k-point. None of the orders that were searched is one.", "The remaining notes are on the crystal's structure and ground state.", "In its magnetic order, a distortion strains the crystal by up to 1.6% and shifts atoms by up to 0.02 Å, which is averaged out in the structure that is given."]}}